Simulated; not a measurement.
{"title": "Ordered monolayers of R–C≡CH (R = phenyl) on Ge(111), with one H on each top Ge atom", "method": "Plane-wave PAW DFT in VASP 6.6.1, at 0 K with no vibrations. rev-vdW-DF2 relaxed the structures, and r²SCAN+rVV10, optB88-vdW and BEEF-vdW are single points on those. The three vdW-DFs use VASP's recommended PAW datasets at 500 eV, and r²SCAN+rVV10 harder ones at 600 eV. The single points have real-space projectors, a dipole correction and on a metal a finer mesh of k-points than the relaxations. Smearing is Gaussian, of 0.15 eV on a metal and otherwise 0.03, and energies are extrapolated to none. At each density, rigid molecules with extended chains were packed from random starts, the learned potential PET-MAD-S with D3 relaxed and varied the best of those, and DFT relaxed the lowest few. The free molecule is the lowest of up to four conformers, with its chain extended.", "known_errors": "This kind of calculation missed our marks against measured monolayers, each of which was compared at its measured density, or else at the one with the lowest energy per molecule. For 33 layers the change of work function was off by 0.5 to 0.6 eV (69 to 87%, by the functional), mostly too negative, which is about as poor as guessing one value. Only 8 of those were measured from a clean face, and there rev-vdW-DF2 was off by 0.4 eV (56%). The tilts of 22 were off by 23° (109%), mostly too large. The thicknesses of 13 were off by 18%, and the densities of 18 by 19%, both mostly too small. The energies are unchecked. A second, harder search of 55 random layers found a packing over 0.1 eV lower for 3 of them, by up to 0.3 eV (16%). It moved their changes of work function, which depend strongly on the packing, by about 0.14 eV (12%) on average, and by up to 1.6 eV. Finer k-points moved 16 layers' energies by at most 0.02 eV (0.3% on average). The layer is a perfect crystal with at most three molecules in its cell, on a flat face. So small a cell can space the heads unevenly, which overstates a layer's crowding. A real layer has disordered chains, domains and pinholes, and may rebuild the face, as thiolates do on Cu, Ag and Au by binding adatoms. The search started from the stated form of the head, with acidic protons free to move, so another form may be lower. No barrier to forming the layer, or to its falling apart, was calculated. The energies leave out the entropy that a gas loses on binding, and any solvent, so they don't by themselves say which density forms. ", "face": {"name": "Ge(111), with one H on each top Ge atom", "made": "The slab was cut from the bulk crystal, with 3 bilayers and an H-capped back. The lowest bilayer and its H are held. It keeps the lattice constants of r²SCAN+rVV10, and was relaxed again in each layer's own cell."}, "molecule": {"formula": "C₈H₆", "smiles": "C#Cc1ccccc1", "R": "phenyl"}, "equation": "Ge–H* + R–C≡CH → Ge–CH=CHR*", "notation": "* marks what is on the face, and a negative energy is downhill from the clean face and the gas. A tilt is from the face's normal, and the thickness runs from the clean face's highest atom to each molecule's highest, both other than H, and is averaged over the cell's molecules. The change of work function is that of the vacuum level over the face, against that under the slab. It leaves out band bending.", "layers": [{"molecules_per_nm²": 4.81, "area_per_molecule_Å²": 20.8, "molecules_in_the_cell": 2, "k_points": "3×3", "energy_of_the_equation_per_molecule_eV": {"rev-vdW-DF2": -2.21, "r²SCAN+rVV10": -2.36, "optB88-vdW": -2.37, "BEEF-vdW": -1.88}, "energy_per_area_in_rev-vdW-DF2_eV_per_nm²": -10.7, "change_of_work_function_eV": {"rev-vdW-DF2": -1.0, "r²SCAN+rVV10": -1.02, "optB88-vdW": -1.01, "BEEF-vdW": -1.02}, "tilt_of_each_tail_degrees": [13, 10], "thickness_Å": 7.0, "each_molecule's_bonds_to_the_face_Å": ["C–Ge 1.95", "C–Ge 1.95"], "packings_relaxed_with_the_potential": 60, "DFT's_other_packings_above_it_eV_per_molecule": [0.0, 0.03]}, {"molecules_per_nm²": 3.61, "area_per_molecule_Å²": 27.7, "molecules_in_the_cell": 2, "k_points": "2×3", "energy_of_the_equation_per_molecule_eV": {"rev-vdW-DF2": -2.24, "r²SCAN+rVV10": -2.37, "optB88-vdW": -2.36, "BEEF-vdW": -2.08}, "energy_per_area_in_rev-vdW-DF2_eV_per_nm²": -8.1, "change_of_work_function_eV": {"rev-vdW-DF2": -0.82, "r²SCAN+rVV10": -0.83, "optB88-vdW": -0.83, "BEEF-vdW": -0.82}, "tilt_of_each_tail_degrees": [10, 10], "thickness_Å": 6.9, "each_molecule's_bonds_to_the_face_Å": ["C–Ge 1.96", "C–Ge 1.96"], "packings_relaxed_with_the_potential": 73, "DFT's_other_packings_above_it_eV_per_molecule": [0.02, 0.02]}], "between_the_densities": {"molecules_per_nm²_with_the_lowest_energy_per_molecule": {"rev-vdW-DF2": 3.61, "r²SCAN+rVV10": 3.61, "optB88-vdW": 4.81, "BEEF-vdW": 3.61}, "one_density_is_within_0.05_eV_of_the_lowest_in_every_method": true, "energy_of_each_added_molecule_eV": {"from 3.61 to 4.81 per nm²": {"rev-vdW-DF2": -2.1, "r²SCAN+rVV10": -2.3, "optB88-vdW": -2.4, "BEEF-vdW": -1.3}}, "note": "An added molecule's energy is a small difference between two layers, which magnifies their errors several times."}, "structure_of_one_layer": {"molecules_per_nm²": 3.61, "cell_Å": [[-8.0, 0.0, 0.0], [0.0, -6.928, 0.0], [0.0, 0.0, 36.0]], "atoms_Å": ["Ge -2.00 -3.46 2.54 held", "H -2.00 -3.46 1.00 held", "Ge -6.00 -1.15 3.36 held", "Ge -6.00 -1.16 5.82", "Ge -4.00 -2.32 6.66", "Ge -4.00 -2.31 9.12", "Ge -2.02 -3.46 9.96", "Ge -6.00 -3.46 2.54 held", "H -6.00 -3.46 1.00 held", "Ge -2.00 -1.15 3.36 held", "Ge -2.00 -1.16 5.82", "Ge -8.00 -2.32 6.67", "Ge -8.01 -2.33 9.13", "Ge -5.99 -3.49 9.92", "H -5.98 -3.53 11.48", "Ge 0.00 0.00 2.54 held", "H 0.00 0.00 1.00 held", "Ge -4.00 -4.62 3.36 held", "Ge -4.00 -4.63 5.82", "Ge -2.00 -5.78 6.66", "Ge -1.99 -5.77 9.12", "Ge -8.00 -0.02 9.92", "H -8.01 -0.06 11.49", "Ge -4.00 0.00 2.54 held", "H -4.00 0.00 1.00 held", "Ge 0.00 -4.62 3.36 held", "Ge -8.00 -4.63 5.82", "Ge -6.00 -5.79 6.66", "Ge -5.99 -5.80 9.13", "Ge -3.98 -0.00 9.96", "C -2.05 -3.50 11.92", "C -1.13 -4.16 12.65", "C -1.09 -4.34 14.10", "C -0.14 -5.23 14.64", "C -0.09 -5.48 16.01", "C -0.98 -4.83 16.87", "C -1.92 -3.93 16.35", "C -1.97 -3.68 14.98", "H -2.89 -3.00 12.41", "H -0.31 -4.67 12.12", "H 0.55 -5.75 13.97", "H 0.64 -6.19 16.41", "H -0.95 -5.02 17.95", "H -2.61 -3.41 17.02", "H -2.70 -2.97 14.59", "C -3.96 -0.04 11.92", "C -4.89 -0.70 12.63", "C -4.95 -0.87 14.09", "C -5.92 -1.74 14.62", "C -6.00 -1.98 15.99", "C -5.11 -1.33 16.86", "C -4.15 -0.45 16.35", "C -4.07 -0.22 14.98", "H -3.13 0.49 12.42", "H -5.70 -1.22 12.10", "H -6.61 -2.25 13.94", "H -6.75 -2.67 16.38", "H -5.17 -1.51 17.94", "H -3.46 0.07 17.02", "H -3.32 0.48 14.60"]}, "run_times": ["rev-vdW-DF2 relaxation of a molecule in VASP, with the learned potential PET-MAD-S choosing the steps (14 atoms): 182 s on 32 vCPUs (AMD EPYC).", "single points of a molecule in VASP, in rev-vdW-DF2, optB88-vdW, BEEF-vdW (14 atoms): 249 s on 32 vCPUs (AMD EPYC).", "single points of a molecule in VASP, in r²SCAN+rVV10 (14 atoms): 200 s on 32 vCPUs (AMD EPYC).", "search over packings with the learned potential PET-MAD-S and D3, 2 runs (52 to 60 atoms): 244 to 561 s each on 32 vCPUs (AMD EPYC, Intel Xeon).", "rev-vdW-DF2 relaxation in VASP, with the learned potential PET-MAD-S choosing the steps, 6 runs (52 to 60 atoms): 281 to 903 s each on 32 vCPUs (AMD EPYC, Intel Xeon).", "rev-vdW-DF2 relaxation in VASP, with the learned potential PET-MAD-S choosing the steps, 5 runs (24 to 32 atoms): 353 to 501 s each on 16 vCPUs (AMD EPYC, Intel Xeon).", "single points in VASP, in rev-vdW-DF2, optB88-vdW, BEEF-vdW, 2 runs (52 to 60 atoms): 689 to 716 s each on 32 vCPUs (AMD EPYC, Intel Xeon).", "single points in VASP, in r²SCAN+rVV10, 4 runs (24 to 60 atoms): 362 to 809 s each on 32 vCPUs (AMD EPYC, Intel Xeon).", "single points in VASP, in rev-vdW-DF2, with spin, 2 runs (52 to 60 atoms): 250 to 374 s each on 32 vCPUs (AMD EPYC).", "single points in VASP, in rev-vdW-DF2, optB88-vdW, BEEF-vdW, 2 runs (24 to 32 atoms): 735 to 1,472 s each on 16 vCPUs (Intel Xeon)."]}